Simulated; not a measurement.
{"series": "Selective deposition: each precursor on a layer of SiMe₃(NMe₂) [(dimethylamino)trimethylsilane] on amorphous WO₃ with 4.1 OH per nm² (a model of tungsten's native oxide)", "what_changes": "the precursor", "about": "These values are gathered from the members' own records, and the series may have further members that aren't given here. A pair of members is compared in the methods that have both. The methods disagree on it if two put it in opposite orders, each by more than any stated margin, and it's otherwise too close to tell if one is within that margin. Signs are counted likewise. A percentage is null where the mean size is within the margin. Agreement between methods doesn't show that they're right.", "quantities": [{"quantity": "the whole precursor's adsorption energy on the full layer, in eV", "methods_and_checks": ["Plane-wave PAW DFT on slabs in the DFT code. Learned potentials proposed the structures, r²SCAN+rVV10 converged them, and any other method is a single point on those. Energies have no zero-point terms. Each member has the fastest of its searched reactions, by transition-state theory at 250 °C and 10 Pa, so the sort can change along the series. A product can fall back until its by-product leaves, or until a further step uses it up, which is assumed to take a second. An H atom that splits off an arriving molecule on a metal is assumed not to return. The layer is one packing in a small periodic cell, on an ideal slab, and a missing molecule repeats in every cell. A real layer has a range of gaps, and boundaries and dirt, and can spread aside to make room. A co-reactant can also change it, as by hydrolysing a silane's remaining ligands. So these numbers don't say whether a real film grows. No barrier in a layer has been checked against a measurement. Forty cases on layers were searched again, from another seed and with twice the effort. In r²SCAN+rVV10, 76 bound states moved by 0.06 eV on average (5% of the binding), and three were lower by 0.2 to 0.9 eV. 126 reactions' tops moved by 0.15 eV (13% of their mean distance from the gas's level): 12 were lower by 0.2 to 1.3 eV, and 14 higher by 0.2 to 1.0. So the fastest rate at 250 °C moved over a hundredfold on 17 of 75 faces. Both searches share their potentials and their rules for sites, and can miss the same path. These are calculated steps on ideal slabs, and no forecast of whether or where a film grows, even where the methods agree. A rule that we built on such steps called 22 of 50 published cases of selective deposition rightly (44%), where always saying “no selectivity” gets 25."], "members": [{"member": "HfCl₄ [hafnium tetrachloride]", "r²SCAN+rVV10": -0.41, "rev-vdW-DF2": -0.35, "optB88-vdW": -0.55, "HSE06-D3(BJ)": -0.55, "ωB97M-V": -0.48}, {"member": "MoCl₅ [molybdenum pentachloride]", "r²SCAN+rVV10": -0.48, "rev-vdW-DF2": -0.44, "optB88-vdW": -0.64, "HSE06-D3(BJ)": -0.64}, {"member": "MoO₂Cl₂ [dichlorodioxomolybdenum]", "r²SCAN+rVV10": -0.43, "rev-vdW-DF2": -0.34, "optB88-vdW": -0.53, "HSE06-D3(BJ)": -0.56, "ωB97M-V": -0.45}, {"member": "Ru(EtCp)₂ [bis(ethylcyclopentadienyl)ruthenium]", "r²SCAN+rVV10": -0.67, "rev-vdW-DF2": -0.61, "optB88-vdW": -0.88, "HSE06-D3(BJ)": -0.75}, {"member": "Ru(tmm)(CO)₃ [tricarbonyl(trimethylenemethane)ruthenium]", "r²SCAN+rVV10": -0.48, "rev-vdW-DF2": -0.42, "optB88-vdW": -0.63, "HSE06-D3(BJ)": -0.51, "ωB97M-V": -0.51}]}, {"quantity": "the energy of the fastest reaction's top on the full layer, from the reactants, in eV", "methods_and_checks": ["Plane-wave PAW DFT on slabs in the DFT code. Learned potentials proposed the structures, r²SCAN+rVV10 converged them, and any other method is a single point on those. Energies have no zero-point terms. Each member has the fastest of its searched reactions, by transition-state theory at 250 °C and 10 Pa, so the sort can change along the series. A product can fall back until its by-product leaves, or until a further step uses it up, which is assumed to take a second. An H atom that splits off an arriving molecule on a metal is assumed not to return. The layer is one packing in a small periodic cell, on an ideal slab, and a missing molecule repeats in every cell. A real layer has a range of gaps, and boundaries and dirt, and can spread aside to make room. A co-reactant can also change it, as by hydrolysing a silane's remaining ligands. So these numbers don't say whether a real film grows. No barrier in a layer has been checked against a measurement. Forty cases on layers were searched again, from another seed and with twice the effort. In r²SCAN+rVV10, 76 bound states moved by 0.06 eV on average (5% of the binding), and three were lower by 0.2 to 0.9 eV. 126 reactions' tops moved by 0.15 eV (13% of their mean distance from the gas's level): 12 were lower by 0.2 to 1.3 eV, and 14 higher by 0.2 to 1.0. So the fastest rate at 250 °C moved over a hundredfold on 17 of 75 faces. Both searches share their potentials and their rules for sites, and can miss the same path. These are calculated steps on ideal slabs, and no forecast of whether or where a film grows, even where the methods agree. A rule that we built on such steps called 22 of 50 published cases of selective deposition rightly (44%), where always saying “no selectivity” gets 25."], "members": [{"member": "HfCl₄ [hafnium tetrachloride]", "note": "O–H* + HfCl₄ → O–HfCl₃* + HCl. Its top is a constrained structure, and no saddle. The path was still rising at its top, so the true one may be higher, unless that rise was only the springs' strain.", "r²SCAN+rVV10": 1.25, "rev-vdW-DF2": 1.58, "optB88-vdW": 1.32, "HSE06-D3(BJ)": 1.39, "ωB97M-V": 1.12}, {"member": "MoCl₅ [molybdenum pentachloride]", "note": "MoCl₅ → MoCl₄* + Cl*.", "r²SCAN+rVV10": 0.55, "rev-vdW-DF2": 0.74, "optB88-vdW": 0.47, "HSE06-D3(BJ)": 0.4}, {"member": "MoO₂Cl₂ [dichlorodioxomolybdenum]", "note": "O–H* + MoO₂Cl₂ → O–MoO₂Cl* + HCl. Its top is a constrained structure, and no saddle. Its products apart lie higher still.", "r²SCAN+rVV10": 0.89, "rev-vdW-DF2": 1.2, "optB88-vdW": 0.96, "HSE06-D3(BJ)": 0.9, "ωB97M-V": 0.9}, {"member": "Ru(EtCp)₂ [bis(ethylcyclopentadienyl)ruthenium]", "note": "O–H* + Ru(EtCp)₂ → O–Ru(EtCp)* + EtCpH.", "rev-vdW-DF2": 3.0, "optB88-vdW": 2.44, "HSE06-D3(BJ)": 3.2}, {"member": "Ru(tmm)(CO)₃ [tricarbonyl(trimethylenemethane)ruthenium]", "note": "O–H* + Ru(tmm)(CO)₃ → O–Ru(CO)₃(tmm·H)*.", "r²SCAN+rVV10": 2.42, "rev-vdW-DF2": 2.73, "optB88-vdW": 2.35, "HSE06-D3(BJ)": 2.7, "ωB97M-V": 2.28}]}, {"quantity": "the whole precursor's adsorption energy on the layer with one molecule missing, in eV", "methods_and_checks": ["Plane-wave PAW DFT on slabs in the DFT code. Learned potentials proposed the structures, r²SCAN+rVV10 converged them, and any other method is a single point on those. Energies have no zero-point terms. Each member has the fastest of its searched reactions, by transition-state theory at 250 °C and 10 Pa, so the sort can change along the series. A product can fall back until its by-product leaves, or until a further step uses it up, which is assumed to take a second. An H atom that splits off an arriving molecule on a metal is assumed not to return. The layer is one packing in a small periodic cell, on an ideal slab, and a missing molecule repeats in every cell. A real layer has a range of gaps, and boundaries and dirt, and can spread aside to make room. A co-reactant can also change it, as by hydrolysing a silane's remaining ligands. So these numbers don't say whether a real film grows. No barrier in a layer has been checked against a measurement. Forty cases on layers were searched again, from another seed and with twice the effort. In r²SCAN+rVV10, 76 bound states moved by 0.06 eV on average (5% of the binding), and three were lower by 0.2 to 0.9 eV. 126 reactions' tops moved by 0.15 eV (13% of their mean distance from the gas's level): 12 were lower by 0.2 to 1.3 eV, and 14 higher by 0.2 to 1.0. So the fastest rate at 250 °C moved over a hundredfold on 17 of 75 faces. Both searches share their potentials and their rules for sites, and can miss the same path. These are calculated steps on ideal slabs, and no forecast of whether or where a film grows, even where the methods agree. A rule that we built on such steps called 22 of 50 published cases of selective deposition rightly (44%), where always saying “no selectivity” gets 25."], "members": [{"member": "HfCl₄ [hafnium tetrachloride]", "r²SCAN+rVV10": -1.15, "rev-vdW-DF2": -0.94, "optB88-vdW": -1.21, "HSE06-D3(BJ)": -1.28, "ωB97M-V": -1.27}, {"member": "MoCl₅ [molybdenum pentachloride]", "r²SCAN+rVV10": -0.89, "rev-vdW-DF2": -0.71, "optB88-vdW": -0.99, "HSE06-D3(BJ)": -1.0}, {"member": "MoO₂Cl₂ [dichlorodioxomolybdenum]", "r²SCAN+rVV10": -0.75, "rev-vdW-DF2": -0.6, "optB88-vdW": -0.82, "HSE06-D3(BJ)": -0.89, "ωB97M-V": -0.81}, {"member": "Ru(EtCp)₂ [bis(ethylcyclopentadienyl)ruthenium]", "r²SCAN+rVV10": -0.9, "rev-vdW-DF2": -0.8, "optB88-vdW": -1.18, "HSE06-D3(BJ)": -1.02}, {"member": "Ru(tmm)(CO)₃ [tricarbonyl(trimethylenemethane)ruthenium]", "r²SCAN+rVV10": -0.74, "rev-vdW-DF2": -0.64, "optB88-vdW": -0.94, "HSE06-D3(BJ)": -0.82}]}, {"quantity": "the energy of the fastest reaction's top on the layer with one molecule missing, from the reactants, in eV", "methods_and_checks": ["Plane-wave PAW DFT on slabs in the DFT code. Learned potentials proposed the structures, r²SCAN+rVV10 converged them, and any other method is a single point on those. Energies have no zero-point terms. Each member has the fastest of its searched reactions, by transition-state theory at 250 °C and 10 Pa, so the sort can change along the series. A product can fall back until its by-product leaves, or until a further step uses it up, which is assumed to take a second. An H atom that splits off an arriving molecule on a metal is assumed not to return. The layer is one packing in a small periodic cell, on an ideal slab, and a missing molecule repeats in every cell. A real layer has a range of gaps, and boundaries and dirt, and can spread aside to make room. A co-reactant can also change it, as by hydrolysing a silane's remaining ligands. So these numbers don't say whether a real film grows. No barrier in a layer has been checked against a measurement. Forty cases on layers were searched again, from another seed and with twice the effort. In r²SCAN+rVV10, 76 bound states moved by 0.06 eV on average (5% of the binding), and three were lower by 0.2 to 0.9 eV. 126 reactions' tops moved by 0.15 eV (13% of their mean distance from the gas's level): 12 were lower by 0.2 to 1.3 eV, and 14 higher by 0.2 to 1.0. So the fastest rate at 250 °C moved over a hundredfold on 17 of 75 faces. Both searches share their potentials and their rules for sites, and can miss the same path. These are calculated steps on ideal slabs, and no forecast of whether or where a film grows, even where the methods agree. A rule that we built on such steps called 22 of 50 published cases of selective deposition rightly (44%), where always saying “no selectivity” gets 25."], "members": [{"member": "HfCl₄ [hafnium tetrachloride]", "note": "O–H* + HfCl₄ → O–HfCl₃* + HCl. Its top is a constrained structure, and no saddle.", "r²SCAN+rVV10": 0.57, "rev-vdW-DF2": 0.77, "optB88-vdW": 0.51, "HSE06-D3(BJ)": 0.69, "ωB97M-V": 0.68}, {"member": "MoCl₅ [molybdenum pentachloride]", "note": "MoCl₅ → MoCl₄* + Cl*. Its top is a constrained structure, and no saddle.", "r²SCAN+rVV10": -0.57, "rev-vdW-DF2": -0.4, "optB88-vdW": -0.69, "HSE06-D3(BJ)": -0.71}, {"member": "MoO₂Cl₂ [dichlorodioxomolybdenum]", "note": "O–H* + MoO₂Cl₂ → O–MoO₂Cl* + HCl.", "r²SCAN+rVV10": 0.58, "rev-vdW-DF2": 0.79, "optB88-vdW": 0.58, "HSE06-D3(BJ)": 0.71, "ωB97M-V": 0.82}, {"member": "Ru(EtCp)₂ [bis(ethylcyclopentadienyl)ruthenium]", "note": "O–H* + Ru(EtCp)₂ → O–Ru(EtCp)* + EtCpH. It rises to its products."}, {"member": "Ru(tmm)(CO)₃ [tricarbonyl(trimethylenemethane)ruthenium]", "note": "Ru(tmm)(CO)₃ → Ru(tmm)(CO)₂* + CO.", "r²SCAN+rVV10": 0.98, "rev-vdW-DF2": 1.09, "optB88-vdW": 0.7, "HSE06-D3(BJ)": 0.95}]}]}